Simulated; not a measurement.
{"formula": "Y2GeWO8", "space_group": "I-4", "property": "infrared spectrum", "method": {"name": "r²SCAN, from the harmonic vibrations at Γ and the Born charges", "program": "dft", "known_error": "In our tests of r²SCAN on 200 measured infrared and Raman lines of 41 crystals, half of the frequencies were within 1.6% and nine in ten within 7%, soft ones worst, but no intensity was compared with a measurement."}, "notes": ["By symmetry, the optical modes are 6A, seen in Raman spectra alone; and 9B + 9E, seen in both Raman and infrared spectra.", "Only a few kinds of bond are examined in naming a mode's motion, so it may also stretch others.", "The lines are at their harmonic, transverse frequencies. Stability away from Γ wasn't calculated. Intensities are areas, averaged over directions and for a mole of the formula as it's written. A relative one has the largest as 100, and is null where symmetry forbids the line. Brackets give the direction of the field that is absorbed. Only the main shares of the kinetic energy are given.", "The values leave out spin–orbit coupling.", "The remaining notes are on the crystal's structure and ground state.", "In a wide-gap oxide of Ti, V, Nb, Ta, Mo or W, the gap in r²SCAN is typically 0 to 15% below the measured edge of absorption, by our tests."], "caution": "Some of these results are doubtful; see the notes after them.", "values": {"infrared_active_lines": 18, "strongest_line_cm-1": 682, "its_intensity_km_per_mol": 2143, "total_intensity_km_per_mol": 10250, "highest_polar_longitudinal_frequency_cm-1": 877, "lines": [{"frequency_cm-1": 65, "symmetry": "B (∥ c)", "relative_intensity": 1, "raman_active": true, "kinetic_energy": "W 51%, O 23%, Y 20%"}, {"frequency_cm-1": 120, "symmetry": "E (⊥ c)", "relative_intensity": 13, "raman_active": true, "kinetic_energy": "O 44%, W 32%"}, {"frequency_cm-1": 176, "symmetry": "E (⊥ c)", "relative_intensity": 19, "raman_active": true, "kinetic_energy": "Y 59%, O 38%"}, {"frequency_cm-1": 196, "symmetry": "E (⊥ c)", "relative_intensity": 31, "raman_active": true, "kinetic_energy": "Y 57%, O 25%, W 15%"}, {"frequency_cm-1": 202, "symmetry": "B (∥ c)", "relative_intensity": 4, "raman_active": true, "kinetic_energy": "Y 51%, Ge 40%"}, {"frequency_cm-1": 218, "symmetry": "B (∥ c)", "relative_intensity": 17, "raman_active": true, "kinetic_energy": "Y 70%, O 27%"}, {"frequency_cm-1": 246, "symmetry": "E (⊥ c)", "relative_intensity": 11, "raman_active": true, "kinetic_energy": "Ge 37%, Y 34%, O 27%"}, {"frequency_cm-1": 247, "symmetry": "A", "relative_intensity": null, "raman_active": true, "kinetic_energy": "O 100%"}, {"frequency_cm-1": 274, "symmetry": "B (∥ c)", "relative_intensity": 24, "raman_active": true, "kinetic_energy": "O 59%, Y 23%, Ge 16%"}, {"frequency_cm-1": 297, "symmetry": "A", "relative_intensity": null, "raman_active": true, "kinetic_energy": "O 100%"}, {"frequency_cm-1": 334, "symmetry": "E (⊥ c)", "relative_intensity": 15, "raman_active": true, "kinetic_energy": "O 85%"}, {"frequency_cm-1": 346, "symmetry": "A", "relative_intensity": null, "raman_active": true, "kinetic_energy": "O 100%"}, {"frequency_cm-1": 366, "symmetry": "B (∥ c)", "relative_intensity": 0, "raman_active": true, "kinetic_energy": "O 96%"}, {"frequency_cm-1": 371, "symmetry": "E (⊥ c)", "relative_intensity": 51, "raman_active": true, "kinetic_energy": "O 87%"}, {"frequency_cm-1": 448, "symmetry": "E (⊥ c)", "relative_intensity": 2, "raman_active": true, "kinetic_energy": "O 96%"}, {"frequency_cm-1": 460, "symmetry": "B (∥ c)", "relative_intensity": 19, "raman_active": true, "kinetic_energy": "O 90%"}, {"frequency_cm-1": 477, "symmetry": "B (∥ c)", "relative_intensity": 18, "raman_active": true, "kinetic_energy": "O 96%"}, {"frequency_cm-1": 528, "symmetry": "A", "relative_intensity": null, "raman_active": true, "kinetic_energy": "O 100%"}, {"frequency_cm-1": 673, "symmetry": "B (∥ c)", "relative_intensity": 29, "raman_active": true, "kinetic_energy": "O 88%", "motion": "stretches Ge–O"}, {"frequency_cm-1": 682, "symmetry": "E (⊥ c)", "relative_intensity": 100, "raman_active": true, "kinetic_energy": "O 84%", "motion": "stretches Ge–O"}, {"frequency_cm-1": 737, "symmetry": "A", "relative_intensity": null, "raman_active": true, "kinetic_energy": "O 100%", "motion": "stretches Ge–O"}, {"frequency_cm-1": 776, "symmetry": "E (⊥ c)", "relative_intensity": 100, "raman_active": true, "kinetic_energy": "O 90%", "motion": "stretches W–O"}, {"frequency_cm-1": 804, "symmetry": "B (∥ c)", "relative_intensity": 25, "raman_active": true, "kinetic_energy": "O 90%", "motion": "stretches W–O"}, {"frequency_cm-1": 911, "symmetry": "A", "relative_intensity": null, "raman_active": true, "kinetic_energy": "O 100%", "motion": "stretches W–O"}]}, "structure": {"cell": {"a": 5.099, "c": 11.02}, "sites": [["Y", "2a", 0, 0, 0], ["Y", "2c", 0, 0.5, 0.25], ["Ge", "2b", 0, 0, 0.5], ["W", "2d", 0, 0.5, 0.75], ["O", "8g", 0.1576, 0.2408, 0.8326], ["O", "8g", 0.17, 0.7608, 0.4126]], "relaxed_in": "r²SCAN", "starting_structure": "a guess, made by putting other elements into another crystal's structure, and relaxing or resizing it with learned potentials"}, "ground_state": {"method": "r²SCAN", "program": "dft", "energy_above_hull_meV_per_atom": 0, "magnetic_order": "none"}, "notes_on_the_results": {"notes": ["The second strongest line, at 776 cm⁻¹, is 100% as strong as the strongest, so a small error could make them change places.", "The Born charges, as means over directions and each element's atoms, are 4.14 for Y, 3.57 for Ge, 5.65 for W and −2.19 for O. A line's dipole needn't follow from the mean Born charges, since their principal values run from −3.79 to −1.12 for O.", "In this method a strain lowers the structure's energy, so it is mechanically unstable, and these values are for it undistorted."]}, "run_times": {"this_property": ["r²SCAN DFPT Γ-point phonons, permittivity and Born charges with their ground state (12 atoms, 75 k-points, further k-points of its own for the field's response): 12 s on 16 vCPUs (AMD EPYC)."]}}